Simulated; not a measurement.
{"film": "amorphous In–Ga oxide (In:Ga = 1:5)", "defect": "one added F", "series": "Added F atoms in amorphous In–Ga oxide (In:Ga = 1:5), from site to site", "method": "Plane-wave PAW DFT in our DFT code, at the one k-point (¼, ¼, ¼) and at the film's own fixed lattice. r²SCAN found the structures, with the middle of a smooth cutoff at 330 eV in the searches and then at 540 eV. HSE06, DD-PBE0 and HISS are single points at those structures, at 510 eV. DD-PBE0 has 1/ε∞ = 0.298 of exact exchange, by the film's calculated ε∞, and HISS is a double range-separated hybrid. An even number of electrons was relaxed without spin, and then tested for a lower magnetic state in r²SCAN, but not in the hybrids. \"HSE06, relaxed\" is no single point, but has each structure converged again in HSE06. At each charge DFT relaxed starting structures about the site. Where a first round of those gave a form of the wanted sort, with an even number of electrons, a learned potential proposed more. The lowest form of that sort was taken, which needn't be the lowest in the cell. Where hops were searched, it then settled, step by step, into any lower minimum that it reaches with its charge kept, either over less than 0.2 eV or, if that minimum is no hop away, by a way no higher than its lowest hop. The film wasn't annealed about it. Only the ion F⁻ was searched, between the film's atoms or in the place of an O that it pushes out. The first starts lay within about 3.5 Å of the chosen O, and were followed wherever they relaxed to. A hop moves the defect by over 1.5 Å, or changes which anions are bonded to each other. It keeps its charge all the way, and in r²SCAN has a barrier back of at least 0.15 eV. Ways on which the charge leaves for a band weren't aimed at, and don't count. A move of under 2.5 Å counts only if the ion both loses a metal and gains one. Changing places with an O was hardly searched. A hop may only cross the void that it's in, and leaving that can take several times as much, so the lowest doesn't show how mobile it is. A hop's barrier is r²SCAN's highest saddle over the start, with no zero-point energy or correction for images. Where it has several, those within 0.1 eV of that one were tested too, and some lower ones, as where its prefactor is large. Its rate adds the waiting time over any of them that lengthens the wait by a quarter or more in some method. An untested one may still be the slowest. A rate is along that one way, and counts no time in any minimum but the start. A hop's end may fall further. A single hop may be undone, so these aren't the activation energies of diffusion. Climbing-image nudged elastic bands (NEBs) ran towards the likeliest neighbouring minima. A saddle was sought at each hump, and any that converged was relaxed down both sides, until saddles, or NEBs with no hump, joined the two ends, or a few rounds had run. The lowest hops found are given, with each sort of end in turn. Rates are from harmonic transition-state theory with quantum modes and no thermal expansion, times Skodje and Truhlar's tunnelling factor for a parabolic barrier. A prefactor is one saddle's rate divided by exp(−barrier/kT), so it includes the zero-point energy, which the barrier leaves out. Every method's rate has r²SCAN's prefactor, in which any other mode within 15 cm⁻¹ of zero counts as 15. The modes are the whole cell's, at the lower cutoff. Structures and charges are r²SCAN's. A way that was still unjoined after a few rounds of NEBs was dropped, unless those put it under every joined hop, in which case more were run. In, Ga and Zn count as bonded to O, F or N within 2.65, 2.35 and 2.5 Å, and to Cl within 0.35 more. Two anions are bonded within 2.1 Å, or 2.3 with Cl. A metal's count of O leaves out an added O₂. Its bond to O is broken or made if it passes that length by 0.15 Å on both sides.", "film's_making": "The film is modelled by 8 cubic, periodic and stoichiometric cells of 180 atoms, with no surface and no hydrogen of their own. A learned potential cooled each from a melt, at 10 K/ps from 1,900 to 700 K, at no pressure. r²SCAN relaxed the cells to zero pressure, though a cube keeps a shear stress of about 1 GPa, and aged them: it put a vacancy (neutral, and +2) or a proton at each O, or a hydride beside each metal atom, relaxed, undid that and relaxed again, and kept any form that was over 0.04 eV lower with no O–O or metal–metal bond. A wider search can still find lower ones. A sputtered or ALD film isn't made so, and its structure may differ.", "known_errors": "At 14 sites of seven such defects in two compositions, r²SCAN's search was repeated with about twice the starts and paths. Two, of F and Cl in an O's place, found lower starts and hadn't ended. Of the others' 14 lowest barriers, eight stayed within 0.05 eV, and six fell, by 3 to 23%, so a lower hop is often missed. Converged again in cells four times as large, in r²SCAN at the lower cutoff, 13 barriers moved by 0.06 eV (root mean square; 4% of their mean), and one of them by about 20%. Another, which moves 26 atoms, didn't converge there. At the same structures, 94 r²SCAN barriers, none of them O₂'s, differed in VASP by 0.05 eV (root mean square; 4% of their mean), and the oxide ion's by 9%. Against the RPA at the same structures, 131 barriers of F, Cl, N₂ and the oxide ion differed by 8% in r²SCAN, 4% in HSE06, 5% in DD-PBE0 and 14% in HISS (root mean squares, over their mean of 1.3 eV). These defects' prefactors weren't tested, and nor was the harmonic approximation.", "lab_check": "We know of no measured barrier or rate that is surely this defect's, so these values are unchecked.", "cell": {"atoms": "In12 Ga60 O108", "side_Å": 12.98, "film's_density_g/cm³": 5.5}, "site": "cell 8, site 99, an O that was chosen at random, apart from its cell's others", "charges": [{"charge": "−1", "start": {"it_is": "a fluoride ion", "its_anions": [{"atom": "F", "its_metals_(and_how_many_O_each_has)": "Ga at 1.93 Å (4 O), Ga at 1.99 Å (4 O)", "Bader_charge_e": -0.79}]}, "search": "21 relaxations at neighbouring places, 22 NEBs and 18 saddles, some of which may be the same", "hops": [{"hop": "F moves to another place", "its_move_Å": 1.87, "its_metals": {"kept": "none", "lost": "Ga2", "gained": "Ga2"}, "saddles_on_the_way": 2, "film's_change": {"furthest_move": "F by 1.87 Å", "move_over_0.5_Å": "1 F and 3 O", "bonds_broken": "3 Ga–O", "bonds_made": "1 In–O and 2 Ga–O"}, "saddle": {"its_unstable_mode_moves_most": "F", "its_anions": [{"atom": "F", "its_metals_(and_how_many_O_each_has)": "Ga at 2.06 Å (4 O), Ga at 2.31 Å (4 O)", "Bader_charge_e": -0.82}], "atoms_within_3.5_Å_of_the_moving_F_xyz": "F 0.00 0.00 0.00; Ga -1.84 0.21 0.90; Ga -0.61 -2.19 -0.38; Ga -0.25 2.35 -0.76; O -2.20 -1.21 -0.26; O -1.60 2.04 0.50; O 1.04 1.71 -1.95; O -1.28 -0.34 2.55; O -0.13 -2.55 1.33; O 1.91 0.07 2.25; O -0.21 -2.19 -2.17; Ga 1.16 -1.64 2.35; O -1.59 0.61 -2.64; Ga -2.64 -0.72 -1.99; O 3.36 -0.02 -0.51; Ga 0.07 0.83 -3.33", "imaginary_wavenumber_cm⁻¹": 132}, "end": {"it_is": "a fluoride ion", "its_anions": [{"atom": "F", "its_metals_(and_how_many_O_each_has)": "Ga at 1.94 Å (4 O), Ga at 2.13 Å (4 O)", "Bader_charge_e": -0.8}]}, "end_over_the_start_eV": {"r²SCAN": 0.28, "HSE06": 0.27, "DD-PBE0": 0.27, "HISS": 0.24, "HSE06, relaxed": 0.27}, "barrier_eV": {"r²SCAN": 0.46, "HSE06": 0.47, "DD-PBE0": 0.49, "HISS": 0.51, "HSE06, relaxed": 0.47}, "barrier's_range_across_methods": {"eV": 0.04, "percent_of_their_mean": 9}, "zero-point_change_eV": -0.02, "rates": {"100 °C": {"prefactor_THz": 21.0, "log10_of_the_rate_per_second": {"r²SCAN": 7.1, "HSE06": 7.0, "DD-PBE0": 6.7, "HISS": 6.5, "HSE06, relaxed": 7.0}, "range_in_decades": 0.6}, "250 °C": {"prefactor_THz": 20.0, "log10_of_the_rate_per_second": {"r²SCAN": 8.9, "HSE06": 8.8, "DD-PBE0": 8.5, "HISS": 8.4, "HSE06, relaxed": 8.8}, "range_in_decades": 0.4}, "400 °C": {"prefactor_THz": 20.0, "log10_of_the_rate_per_second": {"r²SCAN": 9.8, "HSE06": 9.8, "DD-PBE0": 9.6, "HISS": 9.5, "HSE06, relaxed": 9.8}, "range_in_decades": 0.3}}}, {"hop": "F changes places with an O", "its_move_Å": 2.95, "its_metals": {"kept": "Ga", "lost": "Ga", "gained": "InGa"}, "saddles_on_the_way": 2, "film's_change": {"furthest_move": "F by 2.95 Å", "move_over_0.5_Å": "1 F and 1 O", "bonds_broken": "1 In–O and 2 Ga–O", "bonds_made": "2 Ga–O"}, "saddle": {"its_unstable_mode_moves_most": "F", "its_anions": [{"atom": "F", "its_metals_(and_how_many_O_each_has)": "Ga at 1.94 Å (4 O), Ga at 1.97 Å (4 O)", "Bader_charge_e": -0.82}], "atoms_within_3.5_Å_of_the_moving_F_xyz": "F 0.00 0.00 0.00; Ga -1.28 1.24 -0.77; Ga 1.02 -1.12 1.26; O 0.12 -2.42 0.12; Ga -1.61 -1.92 -0.25; O 1.71 0.68 1.73; O -2.25 -0.41 -1.07; O -0.67 2.39 0.53; Ga 0.51 2.09 1.89; O 2.72 -1.24 0.42; O -0.98 1.23 -2.60; O 1.97 1.04 -2.37; O 0.17 -1.63 2.84; O 1.11 -1.79 -2.65", "imaginary_wavenumber_cm⁻¹": 92}, "end": {"it_is": "a fluoride ion", "its_anions": [{"atom": "F", "its_metals_(and_how_many_O_each_has)": "Ga at 2.17 Å (4 O), In at 2.19 Å (5 O), Ga at 2.30 Å (4 O)", "Bader_charge_e": -0.82}]}, "end_over_the_start_eV": {"r²SCAN": 0.19, "HSE06": 0.18, "DD-PBE0": 0.18, "HISS": 0.15, "HSE06, relaxed": 0.18}, "barrier_eV": {"r²SCAN": 1.31, "HSE06": 1.28, "DD-PBE0": 1.3, "HISS": 1.35, "HSE06, relaxed": 1.27}, "barrier's_range_across_methods": {"eV": 0.08, "percent_of_their_mean": 6}, "zero-point_change_eV": -0.01, "rates": {"100 °C": {"prefactor_THz": 4.6, "log10_of_the_rate_per_second": {"r²SCAN": -5.0, "HSE06": -4.6, "DD-PBE0": -4.8, "HISS": -5.5, "HSE06, relaxed": -4.5}, "range_in_decades": 1.1}, "250 °C": {"prefactor_THz": 4.4, "log10_of_the_rate_per_second": {"r²SCAN": 0.1, "HSE06": 0.4, "DD-PBE0": 0.2, "HISS": -0.3, "HSE06, relaxed": 0.4}, "range_in_decades": 0.8}, "400 °C": {"prefactor_THz": 4.3, "log10_of_the_rate_per_second": {"r²SCAN": 2.9, "HSE06": 3.1, "DD-PBE0": 2.9, "HISS": 2.6, "HSE06, relaxed": 3.1}, "range_in_decades": 0.6}}}], "barriers_of_the_other_hops_that_were_found,_in_r²SCAN_at_the_lower_cutoff_eV": [1.53, 1.87, 2.02, 2.02]}], "note_on_the_runs": "A run of rough relaxations has up to four, with the time of all and the steps of the longest.", "run_times": ["rough r²SCAN relaxations of a search, in our DFT code, 6 runs (181 atoms): 334 to 769 s each on 4 vCPUs (AMD EPYC, AMD EPYC 9755, Intel Xeon).", "rough r²SCAN bands, with their saddles and descents, in our DFT code, 22 runs (181 atoms): 244 to 8,402 s each on 4 vCPUs (AMD EPYC, AMD EPYC 9755, Intel Xeon).", "r²SCAN saddle search and single point, in our DFT code, 2 runs (181 atoms): 308 to 335 s each on 8 vCPUs (AMD EPYC 9755).", "single points in HSE06, DD-PBE0, HISS, with the search for lower states, in our DFT code, 4 runs (181 atoms): 39 to 44 s each on one H100.", "HSE06 saddle search and single point, in our DFT code, 2 runs (181 atoms): 31 to 37 s each on one H100.", "r²SCAN relaxation and single point, in our DFT code, 2 runs (181 atoms): 244 to 253 s each on 8 vCPUs (AMD EPYC, AMD EPYC 9755).", "HSE06 relaxation and single point, in our DFT code, 2 runs (181 atoms): 23 s each on one H100.", "the whole cell's rough r²SCAN force constants, by finite differences, in our DFT code, 3 runs (181 atoms): 225 to 245 s each on one H100."]}